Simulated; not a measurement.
{"material": "Pm-3m Ti₃AlC(100) on C2/m Ga₂O₃(100)", "family": "metals on semiconductors and insulators", "design": {"substrate": "Ga2O3", "film": "Ti3AlC", "fit": 1}, "method": "One abrupt interface between two stoichiometric slabs in vacuum, at 0 K, with the film strained to the substrate. Indices are on the axes of each space group's standard setting. Each crystal was relaxed beforehand in r²SCAN+rVV10 in VASP. The learned potential PET-MAD ranked its faces and endings, and with D3 chose the arrangement, and but for magnetic metals and some other magnets set the film's thinning and inner displacements and each slab's far face, which DFT holds as they are. r²SCAN+rVV10 in our DFT code (PAW, 480 eV, dipole correction) relaxed up to 6 Å on each side of the interface, and the same atoms of each slab alone, for up to three pairs of endings. The values are those of the pair with the highest work of separation less the cost of its two cuts, which is the potential's less what the bare slabs gain in DFT. Band edges are those of the unstrained bulk crystals in HSE06, plus any spin–orbit shift from r²SCAN in VASP, lined up by the atoms' potentials in each slab's middle, and followed to the interface along any field there.", "check_against_measurements": {"summary": "The barriers were compared with published measurements on 249 pairs, whatever face was measured and with a pair's two barriers related by its measured gap, and were 0.45 eV off for electrons and 0.53 for holes (root mean square), with the largest misses on wide gaps. Their differences between two substrates under one metal beat predicting none, though for electrons only narrowly without the gaps of over 5 eV, but those between two metals on one substrate didn't: they were 0.44 eV off against 0.38, though 70% of those measured at 0.2 eV or more had the right sign. The works were compared with those of 62 pairs, mostly from liquid drops on ceramics or glass and then raised by 28% (the median by which the solid metals' calculated surface energies exceed their liquids' measured surface tensions), and were 0.76 J/m² too high on average, most of all on nitrides, SiC and diamond, and their differences were worse than predicting none (1.04 against 0.54 J/m²). The dipole is unchecked. Where two metals' barriers were calculated to differ by 0.65 eV or more, the measured difference was typically a third of that, so a ranking of metals is the calculation's, and may not hold in real contacts. The 25 electron barriers that were calculated at 0.6 eV or less, with 1.5 eV or more for holes, were 0.5 eV too low on average. About a fifth of the library was added after this comparison: most of its magnets, ordered alloys and semimetals, every crystal of over 24 atoms, and those with Pr, Nd or a noble gas. Eleven electron barriers with those metals, seven of them Cr's, were then 0.77 eV off, or 0.43 without Cr on BN, which was 2.2 eV too low. Three more were stopped unfinished.", "properties": {"electron barrier": {"bar": "missed, with an error in a change of substrate of 0.63 eV, against a bar of 0.40 and 1.31 for predicting no change", "least_change_taken_as_resolved": "0.65 eV"}, "hole barrier": {"bar": "missed, with an error in a change of substrate of 0.80 eV, against a bar of 0.40 and 1.71 for predicting no change", "least_change_taken_as_resolved": "0.8 eV"}}, "failed": {"a barrier's change between two metals on one substrate": "an error of 0.44 eV, against a bar of 0.40 and 0.38 for predicting no change", "work of separation": "an error in a change of 1.04 J/m², against a bar of 0.45 and 0.54 for predicting no change"}}, "known_limit": "Against measurements of liquid metals on crystals with a gap, this method's works of separation did worse than predicting no change. They are those of ideal, clean faces, and can be many times the measured ones, above all on diamond, SiC and nitrides. Our DFT code often warns that a k-mesh, which is shifted off Γ, lacks the crystal's symmetry. For 107 bulk crystals with that warning, the HSE06 gaps were within 0.1 eV of VASP's. Its effect on the slabs is untested.", "warnings": ["Nothing tests how far the two crystals would react in time, or whether this interface could be grown. Other faces, endings or oxygen contents can give very different values."], "caution": "Some of these results are doubtful; see the notes after them.", "substrate": {"formula": "Ga2O3", "space_group": "C2/m", "lattice_lengths_A": [12.235, 3.04, 5.807], "face": "(100)", "cells_in_the_ending": 1, "outer_planes_before_relaxing": "GaO₂, Ga at 1.0 Å, O₂ at 2.1 Å", "on_the_relaxed_bare_face": "each element's outermost atom lies at a depth of 0.0 Å for O and 0.3 Å for Ga", "hse06_gap_eV": 4.17, "r2scan_rvv10_gap_without_spin_orbit_coupling_eV": 2.97, "spin_orbit_coupling_included": true, "bare_ionisation_energy_eV": 8.14, "bare_electron_affinity_eV": 3.97}, "film": {"formula": "Ti3AlC", "space_group": "Pm-3m", "lattice_lengths_A": [4.163, 4.163, 4.163], "face": "(100)", "cells_in_the_ending": 1, "outer_planes_before_relaxing": "Ti₂C, TiAl at 2.1 Å", "on_the_relaxed_bare_face": "each element's outermost atom lies at a depth of 0.0 Å for C, 0.3 Å for Ti and 2.2 Å for Al", "note": "The lattice lengths are the unstrained crystal's, and the bare levels the strained film's.", "bare_work_function_eV": 4.41}, "fit": "2 cells of Ti₃AlC(100) on 2 of Ga₂O₃(100), with [01-1] along [001], in 35.3 Å² and 110 atoms; the film is strained by +3.3% and −1.4% in the plane and −0.4% along its normal", "values": {"electron_barrier_eV": 0.02, "hole_barrier_eV": 4.14, "work_of_separation_J_per_m2": 2.31, "shortest_distance_across_A": 2.11, "interface_dipole_eV": 0.41}, "standard_errors": {"electron_barrier_eV": 0.2, "hole_barrier_eV": 0.2, "interface_dipole_eV": 0.2}, "definitions": {"electron_barrier_eV": "The substrate's conduction edge less the Fermi level.", "hole_barrier_eV": "The Fermi level less the substrate's valence edge.", "work_of_separation_J_per_m2": "The energy to part the interface into two relaxed slabs, with the film still strained.", "shortest_distance_across_A": "The shortest distance between an atom of the substrate and one of the film.", "interface_dipole_eV": "How far joining raises the film's levels against the substrate's, from where a common vacuum level puts them.", "standard_errors": "Rough allowances for tied endings, a field in a slab, charge in r²SCAN's bands or a semimetal's gap on the k-mesh. They aren't statistical, and leave out the method's own error."}, "search": ["the learned potential PET-MAD, with D3's dispersion, relaxed 32 placings of 2 pairs of endings, and has a work of separation of 2.73 J/m² for this one", "Ga₂O₃ ends, before relaxing and in one cell of its face, in GaO₂, Ga at 1.0 Å, O₂ at 2.1 Å", "Ti₃AlC ends, before relaxing and in one cell of its face, in Ti₂C, TiAl at 2.1 Å"], "other_endings": ["in the same DFT with Ti₃AlC ending in TiAl, Ti₂C at 2.1 Å, which ranks 0.52 J/m² behind: electron barrier −0.25 eV, hole barrier 4.41 eV, dipole −0.02 eV and work of separation 1.78 J/m², with a bare work function of 3.70 eV for Ti₃AlC and Al–O nearest across (its joined cell's furthest atom, of O, moved 0.14 Å; less sure, for charge in r²SCAN's own bands and a negative barrier)"], "bonding": "shortest distance across 2.11 Å (C–Ga, the film's atom first); contacts within 1.17 times their covalent radii and 0.7 Å of both atoms' shortest: C–Ga 2.8 per nm² at 2.11 Å, Ti–O 11.3 per nm² at 2.13 Å", "structure": {"cell_A": [[0.0, 5.807, 0.0], [-6.079, 0.0, 0.0], [0.0, 0.0, 48.0]], "symbols": "O O Ga Ga O O Ga Ga O O O O Ga Ga O O Ga Ga O O O O Ga Ga O O Ga Ga O O O O Ga Ga O O Ga Ga O O O O Ga Ga O O Ga Ga O O O O Ga Ga O O Ga Ga O O O O Ga Ga O O Ga Ga O O O O Ga Ga O O Ga Ga O O Ti Al Ti Ti C Ti Al Ti Ti C Ti Al Ti Ti C Ti Al Ti Ti C Ti Al Ti Ti C Ti Al Ti Ti C", "substrate_atoms": 80, "positions_from_the_learned_potential_A": [[-1.52, 1.22, 6.9], [-1.52, 4.52, 6.92], [-3.04, 5.78, 7.17], [-1.52, 2.87, 7.77], [-3.04, 2.85, 8.84], [-3.04, 5.8, 9.06], [-1.52, 5.77, 10.08], [-0.0, 2.96, 10.79], [-1.52, 4.15, 10.92], [-1.52, 1.57, 10.99], [-3.04, 2.75, 12.81], [-0.0, 0.14, 12.9], [-1.52, 1.35, 12.98], [-3.04, 4.34, 13.78], [-1.52, 4.3, 14.82], [-1.52, 1.48, 14.91], [-3.04, 1.44, 15.95], [-1.52, 4.43, 16.75], [-3.04, 5.64, 16.83], [-3.04, 3.03, 16.92], [-1.52, 4.21, 18.75], [-1.52, 1.6, 18.84], [-3.04, 2.81, 18.92], [-1.52, 5.8, 19.73], [-3.04, 5.76, 20.76], [-3.04, 2.94, 20.85], [-1.52, 2.9, 21.89], [-0.0, 0.08, 22.7], [-1.52, 1.29, 22.78], [-1.52, 4.49, 22.86], [-3.05, 5.66, 24.72], [-6.07, 3.04, 24.81], [-1.52, 4.25, 24.81], [-3.06, 1.43, 25.68], [-1.52, 1.42, 26.73], [-1.52, 4.37, 26.75], [-3.04, 4.34, 27.74], [-1.52, 1.44, 28.62], [-3.0, 2.79, 28.74], [-3.0, 0.09, 28.75], [-4.56, 1.22, 6.9], [-4.56, 4.52, 6.92], [-0.0, 5.78, 7.17], [-4.56, 2.87, 7.77], [-0.0, 2.85, 8.84], [-0.0, 5.8, 9.06], [-4.56, 5.77, 10.08], [-3.04, 2.96, 10.79], [-4.56, 4.15, 10.92], [-4.56, 1.57, 10.99], [-6.08, 2.75, 12.81], [-3.04, 0.14, 12.9], [-4.56, 1.35, 12.98], [-6.08, 4.34, 13.78], [-4.56, 4.3, 14.82], [-4.56, 1.48, 14.91], [-6.08, 1.44, 15.95], [-4.56, 4.43, 16.75], [-6.08, 5.64, 16.83], [-6.08, 3.03, 16.92], [-4.56, 4.21, 18.75], [-4.56, 1.6, 18.84], [-6.08, 2.81, 18.92], [-4.56, 5.8, 19.73], [-6.08, 5.76, 20.76], [-6.08, 2.94, 20.85], [-4.56, 2.9, 21.89], [-3.04, 0.08, 22.7], [-4.56, 1.29, 22.78], [-4.56, 4.49, 22.86], [-6.07, 5.66, 24.72], [-3.05, 3.04, 24.81], [-4.56, 4.26, 24.81], [-6.06, 1.43, 25.68], [-4.56, 1.42, 26.81], [-4.56, 4.37, 26.77], [-0.0, 4.34, 27.74], [-4.56, 1.44, 28.76], [-0.04, 2.78, 28.74], [-0.04, 0.09, 28.75], [-1.52, 1.44, 41.1], [-4.56, 1.43, 41.01], [-3.04, 2.89, 39.09], [-3.04, 5.79, 39.09], [-1.52, 1.43, 39.1], [-1.51, 1.43, 37.03], [-4.56, 1.43, 37.03], [-3.03, 2.89, 34.99], [-3.03, 5.79, 34.99], [-1.52, 1.43, 34.97], [-1.51, 1.43, 32.92], [-4.56, 1.44, 32.92], [-3.07, 2.9, 30.82], [-3.07, 5.79, 30.82], [-1.52, 1.44, 30.81], [-4.56, 4.34, 41.1], [-1.52, 4.34, 41.01], [-6.08, 5.79, 39.09], [-6.08, 2.88, 39.09], [-4.56, 4.34, 39.1], [-4.55, 4.34, 37.03], [-1.52, 4.34, 37.03], [-0.0, 5.79, 34.99], [-0.0, 2.89, 34.99], [-4.56, 4.34, 34.98], [-4.55, 4.34, 32.96], [-1.52, 4.34, 32.82], [-6.05, 5.79, 30.82], [-6.04, 2.89, 30.82], [-4.56, 4.34, 30.85]], "relaxed_positions_A": [[-1.52, 1.22, 6.9], [-1.52, 4.52, 6.92], [-3.04, 5.78, 7.17], [-1.52, 2.87, 7.77], [-3.04, 2.85, 8.84], [-3.04, 5.8, 9.06], [-1.52, 5.77, 10.08], [-0.0, 2.96, 10.79], [-1.52, 4.15, 10.92], [-1.52, 1.57, 10.99], [-3.04, 2.75, 12.81], [0.0, 0.14, 12.9], [-1.52, 1.35, 12.98], [-3.04, 4.34, 13.78], [-1.52, 4.3, 14.82], [-1.52, 1.48, 14.91], [-3.04, 1.44, 15.95], [-1.52, 4.43, 16.75], [-3.04, 5.64, 16.83], [-3.04, 3.03, 16.92], [-1.52, 4.21, 18.75], [-1.52, 1.6, 18.84], [-3.04, 2.81, 18.92], [-1.52, 5.8, 19.73], [-3.04, 5.76, 20.76], [-3.04, 2.94, 20.85], [-1.52, 2.9, 21.89], [0.0, 0.08, 22.7], [-1.52, 1.29, 22.78], [-1.52, 4.49, 22.86], [-3.05, 5.66, 24.69], [-6.07, 3.03, 24.78], [-1.52, 4.24, 24.83], [-3.05, 1.44, 25.69], [-1.52, 1.42, 26.72], [-1.52, 4.37, 26.74], [-3.04, 4.35, 27.76], [-1.52, 1.44, 28.66], [-3.0, 2.78, 28.72], [-3.0, 0.1, 28.73], [-4.56, 1.22, 6.9], [-4.56, 4.52, 6.92], [-0.0, 5.78, 7.17], [-4.56, 2.87, 7.77], [-0.0, 2.85, 8.84], [-0.0, 5.8, 9.06], [-4.56, 5.77, 10.08], [-3.04, 2.96, 10.79], [-4.56, 4.15, 10.92], [-4.56, 1.57, 10.99], [-6.08, 2.75, 12.81], [-3.04, 0.14, 12.9], [-4.56, 1.35, 12.98], [-6.08, 4.34, 13.78], [-4.56, 4.3, 14.82], [-4.56, 1.48, 14.91], [-6.08, 1.44, 15.95], [-4.56, 4.43, 16.75], [-6.08, 5.64, 16.83], [-6.08, 3.03, 16.92], [-4.56, 4.21, 18.75], [-4.56, 1.6, 18.84], [-6.08, 2.81, 18.92], [-4.56, 5.8, 19.73], [-6.08, 5.76, 20.76], [-6.08, 2.94, 20.85], [-4.56, 2.9, 21.89], [-3.04, 0.08, 22.7], [-4.56, 1.29, 22.78], [-4.56, 4.49, 22.86], [-6.07, 5.66, 24.69], [-3.05, 3.03, 24.78], [-4.56, 4.25, 24.83], [-6.07, 1.44, 25.69], [-4.56, 1.42, 26.77], [-4.56, 4.37, 26.75], [-0.0, 4.35, 27.76], [-4.56, 1.44, 28.75], [-0.03, 2.78, 28.72], [-0.03, 0.1, 28.73], [-1.52, 1.44, 41.12], [-4.56, 1.44, 41.03], [-3.04, 2.89, 39.11], [-3.04, 5.79, 39.11], [-1.52, 1.44, 39.12], [-1.52, 1.44, 37.05], [-4.56, 1.44, 37.05], [-3.03, 2.89, 35.0], [-3.03, 5.79, 35.0], [-1.52, 1.44, 34.97], [-1.52, 1.44, 32.91], [-4.56, 1.44, 32.92], [-3.07, 2.9, 30.85], [-3.07, 5.78, 30.85], [-1.52, 1.44, 30.77], [-4.56, 4.34, 41.12], [-1.52, 4.34, 41.03], [-6.08, 5.79, 39.11], [-6.08, 2.89, 39.11], [-4.56, 4.34, 39.12], [-4.56, 4.34, 37.05], [-1.52, 4.34, 37.05], [-0.0, 5.79, 35.0], [-0.0, 2.89, 35.0], [-4.56, 4.34, 34.99], [-4.56, 4.34, 32.93], [-1.52, 4.34, 32.88], [-6.05, 5.78, 30.85], [-6.04, 2.9, 30.85], [-4.56, 4.34, 30.78]], "largest_force_eV_per_A": 0.061}, "notes_on_the_results": {"warnings": ["The Fermi level has reached r²SCAN's own conduction band, whose carriers hold it back, so the barriers are less sure. The edges are read just behind the relaxed atoms."]}, "run_times": ["structure search with the learned potential PET-MAD and D3 (110 atoms): 299 s on 16 vCPUs (AMD EPYC).", "r²SCAN+rVV10 potentials and edges of a bulk crystal in our DFT code (10 atoms): 6 s on 16 vCPUs (AMD EPYC).", "HSE06 band edges of a bulk crystal in our DFT code (10 atoms): 10 s on 16 vCPUs (AMD EPYC).", "r²SCAN+rVV10 relaxation of a slab in our DFT code, 5 runs (30 to 110 atoms): 87 to 373 s each on 16 vCPUs (Intel Xeon).", "r²SCAN+rVV10 single point of a slab in our DFT code, 5 runs (30 to 110 atoms): 33 to 237 s each on 16 vCPUs (Intel Xeon)."]}